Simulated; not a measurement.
{"formula": "Sc6In2BO", "space_group": "Fm-3m", "property": "Bader charges", "method": {"name": "r²SCAN, with Bader's analysis of the density", "program": "our DFT code", "known_error": "In our tests on over 100 crystals, our DFT code's and VASP's mean charges of an element differed by 0.01 e in the median, and by about 0.3 e at most, in perchlorates, where our DFT code's match a calculation with all the electrons."}, "notes": ["A Bader charge is not an oxidation state: in a salt it's usually smaller, and in an alloy it also counts how the atoms share the space.", "Our own script averages the atoms' charges, and gives any maximum of the density on a bond between two like atoms of a non-metal or metalloid to those atoms.", "Electrons between the atoms, as in an electride, count as an atom's unless the density has a maximum there."], "structure": {"cell": {"a": 9.097}, "sites": [["Sc", "24e", 0.2514, 0, 0], ["In", "8c", 0.25, 0.25, 0.25], ["B", "4a", 0, 0, 0], ["O", "4b", 0.5, 0.5, 0.5]], "relaxed_in": "r²SCAN", "starting_structure": "a guess, made by putting other elements into another crystal's structure, and relaxing or resizing it with learned potentials"}, "values": {"mean_charges_e": {"Sc": 1.45, "In": -2.3, "B": -2.54, "O": -1.58}, "mean_basin_volumes_Å3": {"Sc": 12.4, "In": 40.2, "B": 20.3, "O": 13.0}}, "ground_state": {"method": "r²SCAN", "program": "our DFT code", "energy_above_hull_meV_per_atom": 0, "magnetic_order": "none"}, "run_times": {"this_property": ["Our DFT code, r²SCAN single point with Bader charges (10 atoms, 8×8×8 k-mesh): 14 s on 4 vCPUs (AMD EPYC)."]}}